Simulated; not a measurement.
{"subject": "Segregation of Cu to the Σ9 (221)[1-10] symmetric tilt boundary of Ir (fcc)", "series": ["Guests at the Σ9 (221)[1-10] symmetric tilt boundary of Ir (fcc), in which the guest changes", "Cu at the grain boundaries of Ir (fcc), in which the boundary changes", "Cu at the Σ9 (221)[1-10] symmetric tilt boundary of fcc metals, in which the host changes"], "method": "Plane-wave PAW r²SCAN, at a cutoff of 570 eV, with no spin–orbit coupling, zero-point energy or entropy. The periodic cell has 152 sites and one guest for every 0.89 nm² of the boundary, 9.8 Å from its images. Its size is fixed, and its second boundary, whose atoms are held, is 12.5 Å away. The learned potential PET-MAD proposed forms at the boundary from 21 starts. r²SCAN relaxed 6 of those forms, mostly the likeliest to be lowest. The perfect crystal, in a cell of 108 sites, was searched likewise. The starts had the guest both on sites and in holes, and an atom that it replaces goes to the perfect crystal. A guest beside a vacancy wasn't tried, and a large one may lie lower there. Relaxations ran to 0.015 eV/Å, looser than the program's default, on 4 k-points with a Gaussian smearing of 0.25 eV. Each energy is a single point on 28 k-points, at a smearing of 0.15 eV, with a search for lower electronic states, extrapolated to no smearing. In those the program solves a few k-points and interpolates to the rest, which isn't its default, and the search's trials take a coarser mesh. The other cells' meshes are about as dense. The other methods are such single points on r²SCAN's lowest structures, scaled to their own volume of Ir: PBEsol (360 eV, lengths × 0.9959) and RPBE (360 eV, lengths × 1.011). Neighbours are an element's atoms up to 1.25 times as far as its nearest. A segregation energy is a form's energy less that of the guest's lowest form in the perfect crystal, so a negative one means that the boundary binds it. Whether the guest would dissolve or precipitate isn't tested.", "known_errors": "In our tests on 14 cases in metals, twice the area moved the lowest segregation energy by 0.04 eV on average (6% of the mean size, and at most 0.20 eV), and the change in the work of separation by 0.05 eV on average (5% of the mean size, and at most 0.39 eV). Harder searches on other potentials found a form over 0.05 eV lower, in the bulk or at the boundary, in none of 40 random cases, and on the faces in 1 of 40.", "lab_check": "This sort missed its lab check, of segregation energies in metals. Differences between guests' enthalpies in one metal were off by 0.43 eV, or 139% of their measured size. The median of three of our higher-energy boundaries stood for a polycrystal. Ours is the lowest site's energy at 0 K, while a measurement is made hot, and averages over many sites.", "clean_boundary": {"method": "r²SCAN", "crystal": "fcc", "sigma": 9, "disorientation_deg": 38.94, "energy_J_m2": 1.286, "excess_volume_A": 0.3, "work_of_separation_J_m2": 4.45, "roomiest_hole_radius_A": 2.12, "roomiest_hole_radius_in_the_bulk_A": 1.92, "repeat_in_coincidence_cells": 1, "found_by": "A search of 1,811 trials on interatomic potentials, ranked by the learned PET-MAD, varied the grains' slide, the boundary's number of atoms and its repeat, at the crystal's composition. r²SCAN relaxed the lowest candidates, and this is the lowest of those that ended soundly, or the simplest that ties with it."}, "in_the_perfect_crystal": [{"form": "in place of Ir", "r²SCAN": {"site_without_the_guest": {"neighbours": "12 Ir at a mean 2.72 Å", "Voronoi_volume_A3": 14.2}, "guest_to_neighbours_A": {"Ir": [2.71, 2.71, 2.71, 2.71, 2.71, 2.72, 2.72, 2.72, 2.72, 2.72, 2.72, 2.72]}, "guest_Voronoi_volume_A3": 14.2, "largest_move_of_the_host_A": 0.02, "guest_Bader_charge_e": 0.39}}], "at_the_boundary": [{"form": "in place of Ir, 1.2 Å from the plane (the roomiest site)", "such_places_per_nm2": 9.02, "r²SCAN": {"site_without_the_guest": {"neighbours": "10 Ir at a mean 2.68 Å", "Voronoi_volume_A3": 15.4}, "guest_to_neighbours_A": {"Ir": [2.53, 2.63, 2.63, 2.68, 2.7, 2.7, 2.72, 2.72, 2.72, 2.72]}, "guest_Voronoi_volume_A3": 15.3, "largest_move_of_the_host_A": 0.05, "guest_Bader_charge_e": 0.37, "segregation_energy_eV": -0.21}}, {"form": "in place of Ir, 3.0 Å from the plane (the tightest site)", "such_places_per_nm2": 9.02, "r²SCAN": {"site_without_the_guest": {"neighbours": "12 Ir at a mean 2.71 Å", "Voronoi_volume_A3": 14.0}, "guest_to_neighbours_A": {"Ir": [2.65, 2.66, 2.67, 2.68, 2.7, 2.7, 2.71, 2.71, 2.72, 2.72, 2.72, 2.72]}, "guest_Voronoi_volume_A3": 13.9, "largest_move_of_the_host_A": 0.06, "guest_Bader_charge_e": 0.38, "segregation_energy_eV": -0.17}}, {"form": "in place of Ir, 3.7 Å from the plane", "such_places_per_nm2": 9.02, "r²SCAN": {"site_without_the_guest": {"neighbours": "12 Ir at a mean 2.72 Å", "Voronoi_volume_A3": 14.2}, "guest_to_neighbours_A": {"Ir": [2.69, 2.7, 2.7, 2.71, 2.72, 2.72, 2.72, 2.72, 2.73, 2.73, 2.76, 2.76]}, "guest_Voronoi_volume_A3": 14.3, "largest_move_of_the_host_A": 0.02, "guest_Bader_charge_e": 0.42, "segregation_energy_eV": -0.13}}, {"form": "in place of Ir, 1.7 Å from the plane", "such_places_per_nm2": 9.02, "r²SCAN": {"site_without_the_guest": {"neighbours": "11 Ir at a mean 2.72 Å", "Voronoi_volume_A3": 15.1}, "guest_to_neighbours_A": {"Ir": [2.68, 2.68, 2.68, 2.68, 2.73, 2.73, 2.73, 2.77, 2.77, 2.78, 2.78, 3.33]}, "guest_Voronoi_volume_A3": 15.2, "largest_move_of_the_host_A": 0.03, "guest_Bader_charge_e": 0.37, "segregation_energy_eV": -0.1}}, {"form": "in place of Ir, 2.4 Å from the plane", "such_places_per_nm2": 9.02, "r²SCAN": {"site_without_the_guest": {"neighbours": "11 Ir at a mean 2.71 Å", "Voronoi_volume_A3": 15.1}, "guest_to_neighbours_A": {"Ir": [2.68, 2.68, 2.68, 2.68, 2.72, 2.72, 2.73, 2.73, 2.75, 2.75, 2.78]}, "guest_Voronoi_volume_A3": 15.2, "largest_move_of_the_host_A": 0.03, "guest_Bader_charge_e": 0.38, "segregation_energy_eV": -0.07}}, {"form": "in place of Ir, 0.6 Å from the plane", "such_places_per_nm2": 9.02, "r²SCAN": {"site_without_the_guest": {"neighbours": "10 Ir at a mean 2.67 Å", "Voronoi_volume_A3": 14.9}, "guest_to_neighbours_A": {"Ir": [2.53, 2.64, 2.66, 2.66, 2.68, 2.68, 2.68, 2.68, 2.73, 2.73]}, "guest_Voronoi_volume_A3": 14.8, "largest_move_of_the_host_A": 0.04, "guest_Bader_charge_e": 0.32, "segregation_energy_eV": 0.06}}], "lowest_form": {"segregation_energy_eV": {"r²SCAN": -0.21, "PBEsol": -0.22, "RPBE": -0.21}, "agreement": "The methods agree on the sign. In r²SCAN, PBEsol and RPBE the boundary binds the guest. They span 0.01 eV, or 5% of the largest."}, "cohesion": {"method": "The cell is parted at the weakest cut that was found for the clean boundary (others may be as weak) by 13 Å of vacuum, with a dipole correction, and relaxed. The change in the work of separation is the guest's energy on the faces less that in its lowest form at the boundary (Rice and Wang's measure), so a positive one strengthens it and a negative one embrittles it. This is ideal brittle parting, with no plasticity, and it matters only as far as the guest gathers there. r²SCAN relaxed 3 of the potential's forms on the faces.", "lab_check": "This sort passed its lab check, of the sign of a guest's effect on cohesion in metals. Most of those measurements are loose, and the size of the change is unchecked.", "with_the_guest_in_its_lowest_form_on_or_just_under_either_face": {"form": "in place of Ir, in the outermost plane of a face", "r²SCAN": {"site_without_the_guest": {"neighbours": "7 Ir at a mean 2.65 Å"}, "guest_to_neighbours_A": {"Ir": [2.59, 2.64, 2.64, 2.65, 2.65, 2.76, 2.76]}, "largest_move_of_the_host_A": 0.04, "guest_Bader_charge_e": 0.29, "change_in_work_function_eV": -0.04, "segregation_energy_eV": -0.81}, "change_in_work_of_separation_eV_per_guest": {"r²SCAN": -0.6, "PBEsol": -0.68, "RPBE": -0.6}, "at_this_coverage": {"r²SCAN": {"J_m2": -0.11, "percent_of_the_clean_work": -2.4}}, "agreement": "The methods agree on the sign. In r²SCAN, PBEsol and RPBE it lowers the work of separation of the boundary. They span 0.08 eV, or 12% of the largest."}, "with_the_guest_left_where_that_cut_finds_it": {"form": "in place of Ir, 0.5 Å beneath the outermost plane of a face, though open to the vacuum", "r²SCAN": {"site_without_the_guest": {"neighbours": "9 Ir at a mean 2.68 Å"}, "guest_to_neighbours_A": {"Ir": [2.63, 2.63, 2.63, 2.64, 2.74, 2.74, 2.75, 2.84, 2.84]}, "largest_move_of_the_host_A": 0.07, "guest_Bader_charge_e": 0.34, "change_in_work_function_eV": -0.05, "segregation_energy_eV": -0.47}, "change_in_work_of_separation_eV_per_guest": {"r²SCAN": -0.26, "PBEsol": -0.26, "RPBE": -0.27}, "at_this_coverage": {"r²SCAN": {"J_m2": -0.05, "percent_of_the_clean_work": -1.1}}, "agreement": "The methods agree on the sign. In r²SCAN, PBEsol and RPBE it lowers the work of this parting, which isn't the easiest. They span 0.01 eV, or 4% of the largest."}}, "structure": {"about": "The lowest form at the boundary, relaxed in r²SCAN, in Å, from the guest outwards. The boundary is normal to z.", "cell": [[5.438, 8.156, 0.0], [-5.438, 8.156, 0.0], [0.0, 0.0, 24.958]], "atoms": "Cu 0.00 0.00 0.00; Ir 0.00 -1.89 1.68; Ir -1.32 2.19 0.62; Ir 1.32 2.19 0.62; Ir 0.00 -0.92 -2.52; Ir 1.36 1.37 -1.89; Ir -1.36 1.37 -1.89; Ir -2.72 0.03 0.00; Ir -1.36 -2.29 -0.55; Ir 1.36 -2.29 -0.55; Ir 2.72 0.03 0.00; Ir 0.00 1.78 2.90; Ir -2.71 -1.87 1.71; Ir 2.72 -1.87 1.71; Ir -2.71 -0.91 -2.50; Ir 2.71 -0.91 -2.50; Ir 0.00 3.61 -1.23; Ir 1.35 -0.45 3.56; Ir -1.35 -0.45 3.56; Ir 2.72 1.77 2.88; Ir -2.72 1.77 2.88; Ir -1.35 0.43 -4.43; Ir 1.36 0.43 -4.43; Ir -1.36 -3.17 -3.13; Ir 1.36 -3.17 -3.13; Ir 0.00 2.72 -3.80; Ir -4.08 1.36 -1.89; Ir 0.00 -4.53 -1.24; Ir 4.08 1.36 -1.89; Ir -2.72 3.63 -1.23; Ir 2.72 3.63 -1.23; Ir -1.37 -4.05 2.33; Ir 1.37 -4.05 2.33; Ir -1.36 4.11 2.33; Ir 1.36 4.11 2.33; Ir 0.00 -2.72 4.22; Ir 0.00 -1.82 -5.07; Ir -2.71 2.72 -3.81; Ir 2.72 2.72 -3.81; Ir 4.08 -0.45 3.57; Ir -4.08 -0.45 3.57; Ir 0.00 0.91 5.47; Ir 2.72 -2.71 4.22; Ir -2.71 -2.71 4.22; Ir -1.36 3.16 4.84; Ir 1.36 3.16 4.84; Ir -1.36 5.85 -0.55; Ir -2.72 -1.81 -5.07; Ir 1.37 5.85 -0.55; Ir 2.72 -1.81 -5.07; Ir -4.08 0.43 -4.43; Ir 4.08 0.43 -4.43; Ir -1.36 4.99 -3.14; Ir 1.36 4.99 -3.14; Ir 1.36 -5.95 0.62; Ir -1.36 -5.95 0.62; Ir -2.72 0.91 5.46; Ir 2.72 0.91 5.46; Ir 1.36 -1.36 6.14; Ir -1.36 -1.36 6.14; Ir 0.00 6.28 1.71; Ir 0.00 1.81 -6.33; Ir 0.00 -5.44 -3.80; Ir 0.00 5.43 4.21; Ir 0.00 -6.39 2.88; Ir -1.36 -4.99 4.84; Ir 1.36 -4.99 4.84; Ir -2.72 1.81 -6.34; Ir 2.72 1.81 -6.34; Ir -1.36 -4.07 -5.70; Ir 1.37 -4.06 -5.70; Ir -1.36 -0.46 -7.01; Ir 1.36 -0.46 -7.01; Ir -1.36 4.10 -5.71; Ir 1.36 4.10 -5.71; Ir -4.08 -1.36 6.14; Ir 4.08 -1.36 6.14; Ir 0.00 7.24 -2.51; Ir 0.00 -3.65 6.76; Ir -1.36 2.27 7.40; Ir 1.36 2.27 7.40; Ir 0.00 0.02 8.04; Ir 0.00 -2.71 -7.62; Ir -4.08 -0.45 -7.01; Ir 4.08 -0.46 -7.01; Ir 0.00 6.34 -5.07; Ir 0.00 -8.12 0.01; Ir 0.00 4.51 6.77; Ir 2.72 -3.64 6.77; Ir -2.72 -3.64 6.77; Ir -2.72 0.02 8.04; Ir 2.72 0.02 8.04; Ir -2.72 -2.71 -7.64; Ir 2.72 -2.71 -7.64; Ir -1.36 3.17 -8.26; Ir 1.36 3.17 -8.26; Ir 0.00 0.90 -8.91; Ir 0.00 -6.35 -6.33; Ir -1.36 -2.26 8.67; Ir 1.36 -2.26 8.67; Ir 0.00 -7.25 5.47; Ir -2.72 0.91 -8.91; Ir 2.72 0.91 -8.91; Ir 0.00 5.45 -7.63; Ir -1.36 -5.89 7.40; Ir 1.36 -5.89 7.40; Ir 1.36 -4.98 -8.25; Ir -1.36 -4.98 -8.25; Ir -1.36 -1.32 -9.59; Ir 1.36 -1.32 -9.59; Ir 0.00 3.62 9.34; Ir -1.36 1.37 9.97; Ir 1.36 1.37 9.97; Ir -2.72 3.62 9.34; Ir 2.72 3.62 9.34; Ir 0.00 -4.53 9.34; Ir -4.08 -1.32 -9.59; Ir 4.08 -1.32 -9.59; Ir -1.36 5.89 8.67; Ir 1.36 5.89 8.67; Ir 0.00 -0.91 10.59; Ir 0.00 -3.65 -10.15; Ir -4.08 1.37 9.97; Ir 4.08 1.37 9.97; Ir -2.72 -0.91 10.59; Ir 2.72 -0.91 10.59; Ir -1.36 2.32 -10.77; Ir 1.36 2.32 -10.77; Ir 0.00 4.50 -10.15; Ir -2.72 -3.65 -10.15; Ir 2.72 -3.65 -10.15; Ir 0.00 -8.14 8.04; Ir 0.00 -7.25 -8.91; Ir -1.36 -3.17 11.24; Ir 1.36 -3.17 11.24; Ir 0.00 -1.75 -11.86; Ir 0.00 2.76 11.92; Ir -2.72 -1.75 -11.86; Ir 2.72 -1.75 -11.86; Ir -1.36 -5.83 -10.77; Ir 1.36 -5.83 -10.77; Ir -1.36 4.99 11.24; Ir 1.36 4.99 11.24; Ir -2.72 2.76 11.92; Ir 2.72 2.76 11.92; Ir -1.36 0.43 -12.48; Ir 1.36 0.43 -12.48; Ir 0.00 7.25 10.59; Ir 0.00 -5.40 11.92; Ir -4.08 0.43 -12.48; Ir 4.08 0.43 -12.48; Ir 0.00 6.40 -11.86"}, "run_times": ["relaxations with the learned potential PET-MAD, which propose the guest's sites, 3 runs (108 to 152 atoms): 158 to 209 s each on 16 vCPUs (AMD EPYC, Intel Xeon).", "r²SCAN relaxation, 3 runs (108 to 109 atoms): 135 to 273 s each on 8 vCPUs (AMD EPYC).", "r²SCAN single point, with a search for lower electronic states, in the DFT code, 2 runs (108 to 152 atoms): 302 to 891 s each on 16 vCPUs (AMD EPYC).", "r²SCAN single point, with a search for lower electronic states, in the DFT code, 2 runs (108 to 152 atoms): 42 to 83 s each on one H200.", "PBEsol stresses of the perfect crystal, for its lattice, in the DFT code (1 atoms): 5 s on 16 vCPUs (AMD EPYC).", "PBEsol single point, with a search for lower electronic states, in the DFT code, 2 runs (108 atoms): 196 to 259 s each on 8 vCPUs (AMD EPYC).", "RPBE stresses of the perfect crystal, for its lattice, in the DFT code (1 atoms): 5 s on 16 vCPUs (AMD EPYC).", "RPBE single point, with a search for lower electronic states, in the DFT code, 2 runs (108 atoms): 175 to 384 s each on 8 vCPUs (AMD EPYC).", "r²SCAN relaxation, 2 runs (152 atoms): 17 to 19 s each on one H200.", "r²SCAN relaxation, 7 runs (152 atoms): 221 to 716 s each on 16 vCPUs (AMD EPYC, Intel Xeon).", "r²SCAN single point, with a search for lower electronic states, in the DFT code, 8 runs (152 atoms): 51 to 97 s each on one H100.", "PBEsol single point, with a search for lower electronic states, in the DFT code, 5 runs (152 atoms): 23 to 42 s each on one H100.", "RPBE single point, with a search for lower electronic states, in the DFT code, 5 runs (152 atoms): 24 to 41 s each on one H100.", "r²SCAN relaxation, 4 runs (152 to 153 atoms): 20 to 32 s each on one H100."]}